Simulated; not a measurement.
{"formula": "Al4As2O9", "space_group": "Pbam", "property": "lattice thermal conductivity", "of": {"temperature_K": 300}, "method": {"name": "the phonons' Boltzmann equation with three-phonon, four-phonon and isotope scattering, and wave-like tunnelling between branches, on forces from r²SCAN", "program": "The DFT code, phono3py 4.13 and FourPhonon 1.3, with our own scripts for the force constants", "known_error": "In our test of r²SCAN near 300 K on 44 crystals that are bonded in three dimensions, it lay typically 13% above single crystals' measured values and 50% above polycrystals', and one in ten was off by a factor of 2."}, "notes": ["The conductivity is a mean over directions, for the perfect lattice as it is at 0 K, whether or not that survives to this temperature.", "The force constants were fitted to the forces in 48 randomly displaced supercells, with Born charges found by perturbation theory with r²SCAN.", "The strongest bonds set the cubic forces' share, which says little of a loosely held atom.", "The carriers' medians are weighted by the heat that each mode carries, and that of the free path needn't be the product of the other two. These medians follow whichever modes still carry the heat, so more scattering can raise them.", "Branches are counted from the lowest at each wavevector.", "The phonons' mesh has 175 wavevectors, and a listed mode's share of the heat is that of all its equivalent wavevectors together. The modes nearest Γ also stand for the longer waves that the mesh misses, so their shares, and those of the lowest frequencies, depend on the mesh.", "Tunnelling between branches is in the conductivity, and is left out of the shares of the heat and of the medians.", "The crystal is taken as perfectly ordered, and any mixing of its elements on one kind of site, as in a solid solution, would usually lower the conductivity, and greatly if their masses differ widely.", "An element's sites are numbered in the order in which the structure lists them.", "Wavevectors q are in the reciprocal axes of the conventional cell.", "The remaining notes are on the crystal's structure and ground state.", "The gap in r²SCAN is typically 20 to 30% too narrow, by our tests."], "values": {"conductivity_W_per_m_K": 17, "conductivity_by_axis_W_per_m_K": {"a": 14, "b": 16, "c": 22}, "isotopically_pure_conductivity_W_per_m_K": 17, "conductivity_in_100_nm_grains_W_per_m_K": 8.6, "conductivity_by_axis_within_one_100_nm_grain_W_per_m_K": {"a": 6.6, "b": 8.5, "c": 11}, "frequency_below_which_heat_is_carried_in_100_nm_grains_cm-1": {"50%": 109, "90%": 353}, "percent_of_heat_by_the_lowest_three_branches_in_100_nm_grains": 54, "lattice_thermal_diffusivity_mm2_per_s": 6.9, "isochoric_heat_capacity_MJ_per_m3_K": 2.49, "heat_carriers": {"median_free_path_nm": 110, "median_speed_km_per_s": 4.0, "median_lifetime_ps": 24, "percent_of_heat_capacity_that_carries_half_the_heat": 0.61}, "frequency_below_which_heat_is_carried_cm-1": {"50%": 80, "90%": 242}, "percent_of_heat_by_frequency_cm-1": {"0 to 50": 20, "50 to 100": 49, "100 to 150": 15, "150 to 200": 4, "200 to 250": 3, "250 to 300": 3, "300 to 350": 2, "350 to 400": 2, "over 400": 4}, "percent_of_heat_by_branch": {"1": 35, "2": 22, "3": 18, "4": 2, "5": 2, "6": 2, "7 to 90": 19}, "modes_that_carry_the_most_heat": [{"branch": 3, "at": "q = (0, 0, 1/7)", "equivalent_wavevectors": 2, "frequency_cm-1": 72, "speed_km_per_s": 7.5, "lifetime_ps": 54, "percent_of_heat": 4.6}, {"branch": 1, "at": "q = (1/5, 1/5, 1/7)", "equivalent_wavevectors": 8, "frequency_cm-1": 58, "speed_km_per_s": 4.0, "lifetime_ps": 57, "percent_of_heat": 4.3}, {"branch": 1, "at": "q = (1/5, 1/5, 0)", "equivalent_wavevectors": 4, "frequency_cm-1": 43, "speed_km_per_s": 3.3, "lifetime_ps": 120, "percent_of_heat": 3.5}, {"branch": 1, "at": "q = (0, 0, 1/7)", "equivalent_wavevectors": 2, "frequency_cm-1": 37, "speed_km_per_s": 4.4, "lifetime_ps": 120, "percent_of_heat": 3.5}, {"branch": 1, "at": "q = (0, 1/5, 0)", "equivalent_wavevectors": 2, "frequency_cm-1": 41, "speed_km_per_s": 4.8, "lifetime_ps": 98, "percent_of_heat": 3.4}, {"branch": 2, "at": "q = (0, 0, 1/7)", "equivalent_wavevectors": 2, "frequency_cm-1": 41, "speed_km_per_s": 4.8, "lifetime_ps": 96, "percent_of_heat": 3.4}, {"branch": 1, "at": "q = (1/5, 0, 0)", "equivalent_wavevectors": 2, "frequency_cm-1": 37, "speed_km_per_s": 4.3, "lifetime_ps": 120, "percent_of_heat": 3.3}, {"branch": 2, "at": "q = (1/5, 1/5, 0)", "equivalent_wavevectors": 4, "frequency_cm-1": 55, "speed_km_per_s": 4.3, "lifetime_ps": 58, "percent_of_heat": 2.8}], "heat_capacity_weighted_anharmonic_linewidth_percent_of_frequency": 0.8, "cubic_forces_at_classical_thermal_displacements_percent_of_harmonic": 13, "four_phonon_percent_of_heat_carrying_phonons_scattering": 3, "tunnelling_percent_of_conductivity": 3}, "structure": {"cell": {"a": 7.679, "b": 7.884, "c": 5.58}, "sites": [["Al", "4e", 0, 0, 0.2423], ["Al", "4g", 0.1519, 0.3413, 0], ["As", "4h", 0.1951, 0.6901, 0.5], ["O", "2c", 0, 0.5, 0], ["O", "4g", 0.1286, 0.9046, 0], ["O", "4h", 0.1385, 0.9143, 0.5], ["O", "8i", 0.1438, 0.2037, 0.2607]], "relaxed_in": "r²SCAN", "starting_structure": "a guess, made by putting other elements into another crystal's structure, and relaxing or resizing it with learned potentials"}, "ground_state": {"method": "r²SCAN", "program": "dft", "energy_above_hull_meV_per_atom": 0, "magnetic_order": "none"}, "notes_on_the_results": {"notes": ["The conductivity would be 3% higher without four-phonon scattering, and unchanged in the relaxation-time approximation.", "Our own correction for the longest sound waves, which phono3py's mesh samples poorly, gives 19% of the conductivity.", "The grains' walls are taken to scatter every phonon. The conductivity in grains includes 0.53 W/(m K) of tunnelling, which was calculated again with the walls' scattering added to the modes' widths. The values by axis within one grain include tunnelling.", "Tunnelling isn't calculated again for the mean values without four-phonon scattering and with one isotope of each element, but is held at 0.53 W/(m K).", "By the fitted force constants, the lowest optical mode at Γ is 133 cm⁻¹, moving the atoms mostly along c, with 51% of its kinetic energy on As, 34% on O (21% on O1 and 12% on O4) and 15% on Al (13% on Al2); and the lowest mode of the waves that double the cell, at q = (1/2, 1/2, 0), is 86 cm⁻¹, with 38% of its kinetic energy on As, 33% on O (14% on O4 and 10% on O3) and 29% on Al (21% on Al1). A mode can be low because its atoms are heavy, so these shares needn't show which atom is held most loosely.", "A separate calculation of its harmonic spectrum, by frozen waves, found no imaginary mode at its own wavevectors."]}, "run_times": {"this_property": ["Drawing of randomly displaced supercells: 3 s on 4 vCPUs (Intel Xeon).", "r²SCAN single point, 52 runs: from 8 s (90 atoms, 4 k-points) to 56 s (150 atoms, 2×2×2 k-mesh) on 16 vCPUs, summing to 15 min.", "r²SCAN DFPT permittivity and Born charges with their ground state (30 atoms, 24 k-points, further k-points of its own for the field's response): 17 s on 16 vCPUs (AMD EPYC).", "phono3py and FourPhonon, phonon Boltzmann transport with three-phonon scattering and randomly sampled four-phonon processes, after a fit of force constants to given forces (30 atoms, 175 three-phonon q-points): 5.5 min on 16 vCPUs (Intel Xeon).", "Together these used 5.6 vCPU-hours."]}}